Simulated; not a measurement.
{"property": "ideal shear strength", "host": "CdSe", "host_structure": "zinc-blende", "load": "shear on (1 1 1) along [1 1 -2]", "series": ["Ideal strengths of zinc-blende CdSe", "The ideal strength of zinc-blende crystals in shear on (1 1 1) along [1 1 -2]"], "definition": "The crystal's (1 1 1) planes, whose normal is z, are sheared evenly towards [1 1 -2], which is x, with its atoms and the other five stresses relaxed. The ideal strength is the first peak of the true stress against the engineering strain, along a path that keeps the cell's periodicity and the symmetry that the load leaves. It is an upper bound for a crystal with no defects, and real ones usually fail far below it.", "method": "r²SCAN, PBEsol and RPBE each relaxed the crystal and followed its own path, in VASP 6.6.1 (a patched build), in a cell of 2 atoms with 4,096 k-points and Gaussian smearing of 0.1 eV. All values are from plane waves to 600 eV and the PAW datasets Cd_GW and Se_GW. Stresses were corrected for the basis's Pulay stress. An optimiser of ours relaxed whatever the load's symmetry leaves free, until what was left should change the stress by about 1% or 0.02 GPa, though a point, even the peak, can be some 6% high where the crystal is about to give way. The highest point was then nudged, within that symmetry, and relaxed again more tightly. A fall of under 2% or 0.03 GPa isn't counted as a peak. The peak is the highest calculated point, so its strain can be off by half a step, and its stress can be about 2% low. HSE06 is a single point at r²SCAN's peak, on 125 k-points. Its stress is the slope of its energy along that path, with r²SCAN's change to the finer mesh added, so it only estimates its own peak. The runs had no spin. r²SCAN's path was tested near its highest stress, and further back if it was unstable there. The test took the phonons by finite displacements (Phonopy), at the 16 wavevectors of a supercell of 32 atoms with 56 k-points, and long waves in every direction from the elastic constants under that stress. It misses instabilities at other wavevectors, and any that has healed by that strain. Wavevectors are in the conventional cell's reciprocal vectors. Gaps are those on the k-mesh. There is no spin–orbit coupling, zero-point motion or temperature.", "known_errors": "On the cases calculated so far, the main method missed its check against published measurements, most of them taken from abstracts or at second hand: a crystal's lowest limit in shear differed from the stress at an indenter's first pop-in by 38% (1.9 GPa) at the median of 22 crystals, and was the higher in 12, and the order was right in 83% of the pairs whose measurements differ by over 30%. In a sample of cases, a finer k-mesh with less smearing moved most peaks by under 1%, but several metals' by up to 7%. Where a curve pauses, the mesh can also decide whether that pause counts as the first peak, and so change the value severalfold. Single points in a second code, our DFT code, on the same structures gave most peak stresses within 2%, and all over 1 GPa within 6%. Where PBEsol's peak was estimated in the same way as HSE06's, as a test, it missed that functional's own by 1% at the median, but by over 10% in a few cases.", "doubts": ["Some of these results are doubtful; see the notes after them."], "peak_stress_GPa": {"r2SCAN": 2.01, "PBEsol": 1.96, "RPBE": 2.56, "HSE06": 2.48}, "agreement": "The methods span 0.6 GPa, or 27% of their mean size.", "strain_at_the_peak_percent": {"r2SCAN": 45.5, "PBEsol": 43.8, "RPBE": 52.5}, "how_the_path_ends": {"r2SCAN, PBEsol and RPBE": "The stress passes through a smooth peak."}, "earlier_instability": "In r²SCAN no tested phonon or long wave is clearly unstable at a strain of 42.0%, where the stress is 98% of its highest.", "peak_stress_over_modulus_under_this_load_r2SCAN": 0.185, "unstrained_crystal": {"space_group": "F-43m (216)", "conventional_cell_to_which_the_indices_refer": {"r2SCAN": {"a_ang": 6.13}, "PBEsol": {"a_ang": 6.082}, "RPBE": {"a_ang": 6.284}}, "modulus_under_this_load_from_the_elastic_constants_r2SCAN_GPa": 10.8, "the_same_from_a_parabola_through_the_path's_first_three_points_r2SCAN_GPa": 10.8, "structure_r2SCAN": {"cell_ang": [[-1.251, 2.167, 3.539], [-1.251, -2.167, 3.539], [2.503, 0.0, 3.539]], "atoms_ang": ["Cd 0.000 0.000 0.000", "Se 0.000 0.000 2.654"]}}, "path_r2SCAN": {"columns": ["strain_percent", "stress_GPa", "energy_meV_per_atom", "volume_change_percent", "strain_along_z_percent", "the_Cd–Se_bond_that_stretches_most_ang", "gap_eV"], "rows": ["0.0 | 0.0 | 0.0 | 0.0 | 0.0 | 2.654 | 1.03", "1.4 | 0.15 | 0.2 | 0.0 | 0.0 | 2.655 | 1.0", "3.5 | 0.35 | 1.1 | -0.1 | 0.0 | 2.657 | 0.96", "7.0 | 0.65 | 4.4 | -0.2 | -0.1 | 2.659 | 0.9", "10.5 | 0.9 | 9.4 | -0.5 | -0.1 | 2.662 | 0.85", "14.0 | 1.11 | 15.9 | -0.8 | -0.3 | 2.665 | 0.81", "17.5 | 1.27 | 23.8 | -1.3 | -0.6 | 2.668 | 0.77", "21.0 | 1.41 | 32.6 | -1.9 | -1.0 | 2.672 | 0.74", "24.5 | 1.52 | 42.3 | -2.7 | -1.4 | 2.676 | 0.71", "28.0 | 1.61 | 52.7 | -3.5 | -1.9 | 2.681 | 0.68", "31.5 | 1.71 | 63.8 | -4.4 | -2.4 | 2.687 | 0.66", "35.0 | 1.81 | 75.5 | -5.4 | -2.9 | 2.694 | 0.63", "38.5 | 1.9 | 87.5 | -6.4 | -3.4 | 2.703 | 0.62", "42.0 | 1.96 | 99.9 | -7.5 | -3.8 | 2.713 | 0.61", "45.5 | 2.01 | 112.4 | -8.8 | -4.2 | 2.724 | 0.6", "47.2 | 1.99 | 118.4 | -9.4 | -4.4 | 2.73 | 0.6", "49.0 | 1.92 | 124.1 | -10.1 | -4.6 | 2.736 | 0.62"]}, "tests_of_stability_r2SCAN": {"columns": ["strain_percent", "lowest_phonon", "stiffness_of_the_softest_long_wave_GPa"], "rows": ["42.0 | 0.58 THz at q = (1, 0, 0) | 1.6"]}, "path_PBEsol_strain_percent_and_stress_GPa": "0.0 0.0; 1.4 0.15; 3.5 0.36; 7.0 0.68; 10.5 0.94; 14.0 1.16; 17.5 1.34; 21.0 1.49; 24.5 1.6; 28.0 1.7; 31.5 1.78; 35.0 1.85; 38.5 1.92; 42.0 1.95; 43.8 1.96; 45.5 1.94; 47.2 1.9; 49.0 1.79", "path_RPBE_strain_percent_and_stress_GPa": "0.0 0.0; 1.4 0.15; 3.5 0.37; 7.0 0.69; 10.5 0.97; 14.0 1.21; 17.5 1.42; 21.0 1.6; 24.5 1.75; 28.0 1.89; 31.5 2.01; 35.0 2.13; 38.5 2.25; 42.0 2.36; 45.5 2.47; 49.0 2.53; 52.5 2.56; 54.2 2.54; 56.0 2.46", "at_the_highest_stress_r2SCAN": {"space_group": "Cm (8)", "stresses_xx_yy_zz_yz_xz_xy_GPa_tension_positive": [0.0, 0.0, -0.01, 0.0, 2.01, 0.0], "bonds_in_the_cell_with_their_lengths_unstrained_and_here_ang": ["2 Cd–Se: 2.65 to 2.72", "2 Cd–Se: 2.65 to 2.65"], "structure": {"cell_ang": [[0.483, 2.293, 3.389], [0.483, -2.293, 3.389], [3.864, 0.0, 3.389]], "atoms_ang": ["Cd -0.065 0.000 0.086", "Se 1.273 0.000 2.456"]}}, "gaps_there_on_HSE06's_mesh_eV": {"HSE06": 0.93, "r2SCAN": 0.61}, "notes_on_the_results": {"doubts": ["The peak is far out, so a distortion that the path forbids may well set in much earlier."]}, "run_times": ["r²SCAN relaxation of the crystal, in VASP (2 atoms): 182 s on 16 vCPUs (AMD EPYC).", "r²SCAN relaxations along the path, in VASP, 3 runs (2 atoms): 1,310 to 1,348 s each on 16 vCPUs (AMD EPYC).", "HSE06 single point at the peak, in VASP (2 atoms): 221 s on 32 vCPUs (Intel Xeon).", "r²SCAN single point at the peak, in VASP (2 atoms): 19 s on 16 vCPUs (AMD EPYC).", "r²SCAN phonons and stiffness of the unstrained crystal, in VASP (32 atoms): 2,410 s on 32 vCPUs (AMD EPYC).", "r²SCAN phonons and stiffness of the strained crystal, in VASP (32 atoms): 6,190 s on 32 vCPUs (AMD EPYC).", "PBEsol relaxation of the crystal, in VASP (2 atoms): 34 s on 16 vCPUs (Intel Xeon).", "PBEsol relaxations along the path, in VASP, 2 runs (2 atoms): 409 to 1,313 s each on 16 vCPUs (AMD EPYC, Intel Xeon).", "RPBE relaxation of the crystal, in VASP (2 atoms): 61 s on 16 vCPUs (AMD EPYC).", "RPBE relaxations along the path, in VASP, 2 runs (2 atoms): 117 to 1,276 s each on 16 vCPUs (AMD EPYC)."]}